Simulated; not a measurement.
{"reaction": "NbF5 + BCl3 → NbClF4 + BCl2F", "what": "Exchange of ligands in the gas: F on Nb changes places with Cl on the B of BCl3.", "about": "One reaction of two uncharged molecules in the gas. The first is a precursor for atomic layer or chemical vapour deposition, a fragment of one or the product of its earlier exchanges, and the other a co-reactant, etchant, by-product or radical that it may meet. Such reactions run where doses overlap, and are only analogues of those on a surface. The reaction was listed by rule, so the same pair may react faster in another way, and its molecules may never have been made. Each is taken as a monomer, though some, such as BH3 and many of Al's, dimerise. Formulas show which atoms are joined, and no multiple bonds.", "method": {"program": "PySCF 2.15.1, in Gaussian basis sets with density fitting. Elements beyond Kr have scalar-relativistic core potentials, and lighter ones no relativity.", "search": "The learned potential OrbMol-v2 searched each molecule's shapes, conformers and spins. It sought the path from random guesses with the bonds half made, and by drawing the free molecules together, and followed each saddle down on both sides. Isomers of one complex are taken to interconvert freely.", "structures": "The lowest few forms of each molecule and the lowest path's saddles were relaxed in ωB97X-D3(BJ), in def2-TZVP with def2-SVP on C and H. So were that path's intermediates, and the reactants' complex and the deepest one where the potential binds them by over 34 kJ/mol, in one whole spin. That functional also gave the harmonic vibrations (by finite differences), the dipoles, the Mayer bond orders and the Hirshfeld charges, whose free atoms are spherical, spin-restricted Hartree–Fock ones.", "energies": "Single points on those structures in def2-TZVPD, with no counterpoise correction. ωB97M-V is the main method, and each molecule has the spin that is lowest in it. Open shells are unrestricted, and so is a singlet saddle, pair's complex or molecule with a partly filled d shell, where ωB97X-D3(BJ) finds that lower. Those states were tested for stability only in that functional, from which the others start. The d⁰ molecules of Cr, Ru and Os were tested too, unless a doubt says otherwise, but are taken as open shells only where all four functionals prefer that by 8 kJ/mol or more, since exact exchange favours it. Other singlet molecules are restricted and untested. r²SCAN has no exact exchange, and usually puts barriers too low. Spin–orbit coupling is left out, but for the levels of free O, OH and halogen atoms, which are from separate first-order PBE0 runs in our DFT code.", "CCSD(T)": "On restricted Hartree–Fock orbitals with a frozen core, in def2-TZVPP, plus MP2's change on going to def2-QZVPP. It isn't extrapolated to a complete basis. Transition metals' outer s and p shells, and the d shells of Ga to Br and In to I, are correlated in these valence bases with no counterpoise correction, which overbinds their saddles and complexes (by up to 26 kJ/mol, or 39%, in a few tests in MP2).", "thermal_terms": "Ideal gases at 1 bar, of rigid rotors with unscaled harmonic vibrations, each in one conformer. The entropy of modes under about 100 cm⁻¹ is damped by Grimme's formula. All the methods share these terms.", "rates": "Transition-state theory from the free reactants over each saddle, with Eckart's tunnelling. That is in series with their meeting, as hard spheres 5 Å across, and with the products' parting, by detailed balance with such a meeting (or for a single product, with its falling apart at kT/h). They're forward rates, in the limit of high pressure, with any complex in a steady state. An error of 10 kJ/mol changes one eightfold at 300 °C. The shared entropies' error can be tenfold too, and isn't in the spread."}, "known_errors": ["Against measurements on small molecules, ωB97M-V missed three of our five marks. Its reaction enthalpies are off by 7 kJ/mol on average (8%) in 27 cases with no transition metal, which passed, and by 20 (24%) in 14 with one, which missed. Its 16 rates of abstraction are off threefold on average, which passed. Its 12 other rates are off twentyfold, and their changes between like cases by 106%, which missed. The worst are its only two of transition metals: Ti(NMe2)4 with NH3 is ten million times too slow, for no known reason, and Fe(CO)4 with H2, which changes spin, 20,000 times too fast. Its 20 activation energies are off by 7 kJ/mol (42%), which missed. In that order CCSD(T), which lacks that Ti case, is off by 6%, 16%, elevenfold, eightfold and 21%. Four more cases have no calculated rate. Nearly all the rates are of silanes and germanes, and none is of Mo, W, Ru, Rh or Ir, nor of an exchange between centres, a silylation, an addition to an oxo or a transfer of O.", "In 47 random cases with a rate, most of them small, a separate search from other random starts gave one over ten times higher in 1 (2%), by 300,000 times, and over ten times lower in 2.", "DFT refines only the potential's lowest saddle for a stage, unless that fails. "], "molecules": {"NbF5": {"spin": "singlet", "reacting_bonds": ["Nb–F 1.87 Å, order 0.93"], "charges_e": ["Nb +1.16"], "dipole_D": 0.01, "symmetry_number": 6}, "BCl3": {"spin": "singlet", "reacting_bonds": ["B–Cl 1.74 Å, order 1.33"], "charges_e": ["B +0.16"], "dipole_D": 0.0, "symmetry_number": 6}, "NbClF4": {"spin": "singlet", "reacting_bonds": ["Nb–Cl 2.25 Å, order 1.12"], "charges_e": ["Nb +1.06"], "dipole_D": 0.76, "symmetry_number": 2}, "BCl2F": {"spin": "singlet", "reacting_bonds": ["B–F 1.32 Å, order 1.27"], "charges_e": ["B +0.25"], "dipole_D": 0.28, "symmetry_number": 2}}, "reaction_enthalpy_at_298_K_kJ_mol": {"ωB97M-V": -30.2, "PW6B95-D3(BJ)": -35.6, "PBE0-D3(BJ)": -31.5, "r²SCAN-D4": -32.4, "CCSD(T)": -33.2, "range": "5.4 kJ/mol, 17% of their mean size", "signs": "agree"}, "of_which_zero_point_kJ_mol": 1.7, "reaction_entropy_at_298_K_J_mol_K": 16.8, "ωB97M-V_reaction_free_energy_at_1_bar_kJ_mol": {"100 °C": -36.4, "200 °C": -37.9, "300 °C": -39.3, "400 °C": -40.8}, "paths": [{"whole_spin": "singlet", "tries": 240, "path": "The lowest found. A lower one may exist.", "stages": [{"saddle_between": "the reactants' complex and the products' complex, by descents in DFT", "imaginary_mode_cm-1": "225i", "enthalpy_over_the_free_reactants_at_298_K_kJ_mol": {"ωB97M-V": -6.8, "PW6B95-D3(BJ)": -0.9, "PBE0-D3(BJ)": 1.7, "r²SCAN-D4": -3.7, "CCSD(T)": -5.9, "range": "8.5 kJ/mol, of values near zero", "signs": "too near zero to tell"}, "of_which_zero_point_kJ_mol": 1.4, "entropy_at_298_K_J_mol_K": -163.5, "parting": ["Nb–F 1.94 Å, order 0.65", "B–Cl 1.84 Å, order 0.97"], "forming": ["Nb–Cl 2.70 Å, order 0.43", "B–F 1.98 Å, order 0.27"], "charge_on_the_first_reactants_atoms_e": -0.04, "structure_Å": "Nb 0.00 0.00 0.00; F -0.48 -1.04 1.44; F -1.55 0.23 -0.92; F 1.29 0.99 -1.06; F -0.11 1.54 1.03; F 0.59 -1.49 -0.93; Cl 3.37 2.53 0.16; B 3.08 0.86 -0.22; Cl 2.43 -0.18 1.16; Cl 3.96 0.02 -1.46"}]}], "rates": {"°C": [100, 200, 300, 400], "log10_rate_constant_cm3_per_molecule_and_s": {"ωB97M-V": [-14.1, -14.1, -14.1, -14.1], "PW6B95-D3(BJ)": [-14.9, -14.8, -14.7, -14.6], "PBE0-D3(BJ)": [-15.3, -15.1, -14.9, -14.8], "r²SCAN-D4": [-14.5, -14.5, -14.4, -14.4], "CCSD(T)": [-14.2, -14.2, -14.2, -14.2], "range": [1.2, 1.0, 0.8, 0.7]}, "ωB97M-V_log10_chance_per_collision": [-4.5, -4.6, -4.6, -4.7], "ωB97M-V_limited_at_300_°C_by": "a saddle", "ωB97M-V_tunnelling_factor_at_the_highest_saddle": [1.0, 1.0, 1.0, 1.0]}, "doubts": ["Some of these results are doubtful; see the notes after them."], "notes_on_the_results": {"doubts": ["Its highest saddle lies below the free reactants in electronic energy, where transition-state theory overstates the rate. No barrier was sought on the way into the complex before it."]}, "run_times": ["search over shapes, conformers and spins, with the learned potential OrbMol-v2, 4 runs (4 to 6 atoms): 11 to 25 s each on 4 vCPUs (AMD EPYC).", "ωB97X-D3(BJ) relaxations and vibrations, and single points in four functionals, in PySCF, 2 runs (6 atoms): 133 to 293 s each on 8 vCPUs (AMD EPYC).", "ωB97X-D3(BJ) relaxations and vibrations, and single points in four functionals, in PySCF, 2 runs (4 atoms): 60 to 66 s each on 4 vCPUs (AMD EPYC).", "search for a reaction's path, with the learned potential OrbMol-v2, 2 runs (10 atoms): 344 to 510 s each on 16 vCPUs (AMD EPYC).", "ωB97X-D3(BJ) saddle search and vibrations, and single points in four functionals, in PySCF (10 atoms): 1,846 s on 16 vCPUs (AMD EPYC).", "CCSD(T) in a triple-zeta basis, and MP2 in that and a quadruple-zeta one, in PySCF (10 atoms): 2,391 s on 32 vCPUs (AMD EPYC).", "CCSD(T) in a triple-zeta basis, and MP2 in that and a quadruple-zeta one, in PySCF, 2 runs (6 atoms): 463 to 579 s each on 8 vCPUs (AMD EPYC).", "CCSD(T) in a triple-zeta basis, and MP2 in that and a quadruple-zeta one, in PySCF, 2 runs (4 atoms): 59 to 63 s each on 4 vCPUs (AMD EPYC)."]}